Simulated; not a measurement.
{"title": "Diffusion of Mg through ZrSi₂, as an interstitial", "series": ["Guests in ZrSi₂, between the sites", "Mg in silicides, between the sites"], "method": "Plane-wave PAW DFT in our DFT code, in a neutral periodic cell of the ideal crystal, of fixed size, at 0 K, with no zero-point energy or spin–orbit coupling. The learned potential PET-MAD-S 1.6 proposed starting structures, and gives none of the values. r²SCAN relaxed them with quicker settings: a 2×2×2 k-mesh, a smearing of 0.2 eV, coarser grids, larger cores for a host's late metals, and plane waves that fade out around 390 eV. r²SCAN's energies are single points at those structures, on a 5×5×5 mesh (interpolated from a coarser one) with that cutoff at 390 eV and a search for lower electronic and magnetic states, and are extrapolated from a smearing of 0.1 eV to none. PBEsol, RPBE and optB86b-vdW gave single points on the coarse mesh, with spin only where r²SCAN has moments and with those structures stretched to each one's own lattice, and take r²SCAN's correction for the mesh.", "search": "The potential found 16 forms and tried 88 paths between them. r²SCAN then made 13 relaxations, screened the saddles that could matter by single points, and made 6 climbing-image elastic bands, from bent starts. No saddle's vibrations were calculated. The search lets the guest push out a host atom that stays near, but adds no other defect to the ideal crystal. This is diffusion through the perfect lattice, while in a real film grain boundaries are often much faster.", "definitions": "The migration barrier is the highest saddle of the lowest path found on which the guest can travel without end, over the defect's lowest form. The highest saddle over the guest's own element is the solution energy plus the barrier. The guest comes from hexagonal close-packed Mg. A relaxation volume is by how much the defect would swell the crystal at a fixed shape (which the bulk modulus also assumes), and directions are on the conventional cell's three axes.", "known_errors": "Interstitials' barriers in compounds haven't been checked against measurements. In tests, a final mesh 1.6 times as dense moved 9 barriers by 0.01 eV on average (0.4% of their size, and 0.03 eV at most), and 21 vacancies' formation energies by 0.03 eV on average (1.4% of their size, and 0.13 eV at most). Cells of twice the size moved 14 barriers by 0.09 eV on average (3.0% of their size, and 0.39 eV at most), and 12 vacancies' formation energies by 0.07 eV on average (2.3% of their size, and 0.29 eV at most). VASP in our DFT code's place moved 7 barriers by 0.01 eV on average (0.3% of their size, and 0.02 eV at most), and 4 vacancies' formation energies by 0.01 eV on average (0.3% of their size, and 0.02 eV at most). The search can miss a lower path or form. Of 53 routes that a test searched again, twice as hard and with other potentials, 4 ended with a saddle or a resting form over 0.1 eV lower, and 2 with one that much higher, by up to 23% of the barrier. ", "host": {"name": "ZrSi₂", "structure": "ZrSi₂ type (C49)", "space_group": "Cmcm (63)", "r²SCAN lattice constants, Å": [3.688, 14.868, 3.666], "r²SCAN bulk modulus, GPa": 133, "supercell": "120 sites, at least 13.93 Å from their images", "formation energy, eV per atom": {"r²SCAN": -0.66, "PBEsol": -0.76, "RPBE": -0.63, "optB86b-vdW": -0.67}, "r²SCAN mean Bader charges, e": {"Zr": 1.44, "Si": -0.72}, "r²SCAN chemical potentials, in eV from the pure elements'": {"Zr-rich (where Si vacancies cost nothing)": {"Zr": -0.4, "Si": -0.79}, "Si-rich": {"Zr": -1.99, "Si": 0.0}}}, "values": {"migration barrier, eV": {"r²SCAN": 1.24, "PBEsol": 1.12, "RPBE": 1.13, "optB86b-vdW": 1.24}, "solution energy, eV": {"r²SCAN": 3.25, "PBEsol": 3.44, "RPBE": 3.26, "optB86b-vdW": 3.24}, "highest saddle over the guest's own element, eV": {"r²SCAN": 4.48, "PBEsol": 4.57, "RPBE": 4.39, "optB86b-vdW": 4.48}, "directions": "That barrier is for travel within the (0 1 0) plane or any equivalent.", "migration barrier in all three dimensions, eV": {"r²SCAN": 2.03, "PBEsol": 1.67, "RPBE": 1.72, "optB86b-vdW": 1.96}, "agreement": "r²SCAN, PBEsol, RPBE and optB86b-vdW put the migration barrier from 1.12 to 1.24 eV, a spread of 10% of r²SCAN's value."}, "rates": {"about": "Each is log₁₀ of a rate in s⁻¹, as ν exp(−E/kT) with that functional's energy. ν is 5.2 THz, the frequency in a sine-shaped well of the limiting hop's r²SCAN height, length and mass. That leaves out the entropy and the number of equivalent hops, which can add two or more decades, and an error of 0.1 eV is 0.75 decades at 400 °C.", "one interstitial's passages over the highest saddle": {"100 °C": {"r²SCAN": -4.0, "PBEsol": -2.5, "RPBE": -2.6, "optB86b-vdW": -4.0}, "400 °C": {"r²SCAN": 3.4, "PBEsol": 4.3, "RPBE": 4.2, "optB86b-vdW": 3.5}, "800 °C": {"r²SCAN": 6.9, "PBEsol": 7.4, "RPBE": 7.4, "optB86b-vdW": 6.9}}}, "the lowest form, in r²SCAN": {"form": "The guest lies off the sites, 2.04 Å from the nearest.", "guest's nearest atoms' distances, Å": {"Si": [2.36, 2.38, 2.38, 2.39, 2.39], "Zr": [2.9, 2.9, 2.9, 2.9, 3.01]}, "guest's Bader charge, e": 1.55, "guest's Bader volume, Å³": 4.5, "guest's moment, μB": 0.0, "relaxation volume, Å³": 22.1, "atoms around the guest (x y z from it, Å)": "Si 0.00 -2.36 0.00; Si 0.00 0.98 2.17; Si 0.00 0.98 -2.17; Si 2.18 0.99 0.00; Si -2.18 0.99 0.00; Zr -1.86 -1.23 1.86; Zr -1.86 -1.23 -1.86; Zr 1.86 -1.23 1.86; Zr 1.86 -1.23 -1.86; Zr 0.00 3.01 0.00"}, "the highest saddle, in r²SCAN": {"on a hop in which": "an atom of Si moves 2.1 Å and the guest moves 2.0 Å", "guest's nearest atoms' distances, Å": {"Si": [2.35, 2.43, 2.46, 2.47, 2.53], "Zr": [2.8, 2.84, 2.98]}, "guest's Bader charge, e": 1.52, "guest's Bader volume, Å³": 5.0, "guest's moment, μB": 0.0, "relaxation volume, Å³": 23.7, "atoms around the guest (x y z from it, Å)": "Si -2.16 0.84 0.40; Si 0.07 -2.41 0.35; Si 2.27 0.76 0.54; Si 1.29 1.44 -1.53; Si 0.08 0.82 2.40; Zr -1.88 -1.44 -1.48; Zr 2.00 -1.36 -1.48; Zr 0.09 2.94 0.41; Zr -1.79 -1.36 2.20; Zr 1.91 -1.37 2.21"}, "path": {"about": "Energies here are r²SCAN's with the quicker settings, over form A, which is the lowest with the final ones. These hops can be repeated without end, and each round advances the guest by 3.67 Å along [0 0 1] on average.", "forms": {"A": {"energy, eV": 0.0, "form": "The guest lies off the sites, 2.04 Å from the nearest."}, "B": {"energy, eV": 0.19, "form": "The guest is on a site of Si, 0.32 Å from its centre. An atom of Si (2.4 Å from the guest) lies off the sites, 2.3 Å from an atom of Si."}}, "hops": [{"from": "A", "to": "B", "in which": "an atom of Si moves 2.1 Å and the guest moves 2.0 Å", "top, eV": 1.23}, {"from": "B", "to": "A", "in which": "an atom of Si moves 2.1 Å and the guest moves 2.0 Å", "top, eV": 1.23}]}, "run_times": ["r²SCAN relaxation of the perfect supercell, in our DFT code (120 atoms): 83 s on 16 vCPUs (AMD EPYC).", "r²SCAN single points at the full cutoff, on the fine mesh with a search for lower electronic states, and on the coarse mesh, in our DFT code, 5 runs (120 to 121 atoms): 26 to 34 s each on one H100.", "single points in PBEsol, RPBE, optB86b-vdW, in our DFT code, 2 runs (120 to 121 atoms): 9 to 31 s each on one H100.", "relaxations of a reference crystal or molecule in each functional, in our DFT code, 8 runs (2 to 8 atoms): 5 to 55 s each on 8 vCPUs (AMD EPYC).", "a search for forms and paths with the learned potential PET-MAD-S 1.6, which only proposes structures, 2 runs (121 atoms): 1,518 to 2,150 s each on 8 vCPUs (AMD EPYC, Intel Xeon).", "a stretch of the search for the lowest path, which is many r²SCAN relaxations and elastic bands, in our DFT code (121 atoms): 153 s on one H100."]}